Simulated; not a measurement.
{"property": "segregation of a dopant, solute or vacancy to a planar fault", "host": "GaN", "host_structure": "zinc-blende", "fault": "intrinsic stacking fault on (1 1 1)", "guest": "Sn on a site of N, at a charge of −1", "series": ["Guests on sites of N at the intrinsic stacking fault on (1 1 1) in zinc-blende GaN"], "definition": "A segregation energy is that of the cell with the guest at a site, less that with it at the reference, 10.1 Å from the fault's middle. A negative one means that the fault binds the guest. The cell has a uniform background of opposite charge, and no free carriers. The record is for this charge alone, which needn't be the stable one. The fault is polar: in r²SCAN an electron's potential energy steps by +0.177 eV across it, as the height rises towards the cation face. So a negative guest lies 0.177 eV higher anywhere above the fault, until free carriers screen the step. Its energies are shifted to count from the crystal on the other side, with the repeated cell's own field taken out. Every method takes r²SCAN's step, so they agree more than they otherwise would.", "method": "r²SCAN, with plane waves and PAW, in a fixed periodic cell of 192 sites, in which the faults lie 21 Å apart and the guest 11.0 Å from its images. The learned potential PET-MAD, which knows no charge, relaxed 24 starts, with the guest or its neighbours pushed off each site. r²SCAN relaxed every atom, from each ideal site, shaken and without symmetry. The plane waves faded out smoothly about a cutoff of 510 eV, with Gaussian smearing of 0.01 eV, and energies are taken to zero width. The k-mesh was 2×2×1, shifted off Γ. The DFT code's search for lower electronic states ran on each final structure, and included magnetic ones. HSE06 and PBEsol repeated the main sites as single points on r²SCAN's structures, at 480 and 480 eV. The structures were scaled by 1.000 for PBEsol, which brings the pure host to that functional's own volume. There is no spin–orbit coupling, and no vibration or temperature. Neighbours are listed out to 2.38 Å, or to 1.22 times the nearest one's distance if that is more.", "known_errors": "No segregation energy has been checked against a measurement. Wider or longer cells moved ten guests' energies by 0.003 eV (3%) on average, and at most by 0.019. A search with about three times the starts, and harder shakes, changed one of 32 cases drawn at random by over 0.01 eV: an interstitial H, by 0.08. None of those guests had a lone pair.", "segregation_energy_on_the_site_nearest_the_fault's_middle_eV": {"r2SCAN": 0.227, "HSE06": 0.255, "PBEsol": 0.197}, "agreement": "The methods agree on the sign. They span 0.058, or 26% of their mean size.", "lowest_site_near_the_fault": {"height_ang": -2.92, "segregation_energy_eV": {"r2SCAN": 0.095, "HSE06": 0.102, "PBEsol": 0.088}}, "sites": [{"height_ang": -0.32, "segregation_energy_eV": {"r2SCAN": 0.227, "HSE06": 0.255, "PBEsol": 0.197}, "r2SCAN": {"without_the_guest": {"stacking": "hexagonal", "neighbours_ang": "4 Ga at 1.947", "bader_charge_e": -1.67}, "neighbours_ang": "4 Ga at 2.330", "move_off_the_site_ang": 0.04, "bader_charge_e": -0.6, "gap_on_a_mesh_that_misses_the_band_edges_eV": 1.25}}, {"height_ang": 2.27, "segregation_energy_eV": {"r2SCAN": 0.197, "HSE06": 0.215, "PBEsol": 0.177}, "r2SCAN": {"without_the_guest": {"stacking": "hexagonal", "neighbours_ang": "4 Ga at 1.946", "bader_charge_e": -1.66}, "neighbours_ang": "3 Ga at 2.327, 1 Ga at 2.340", "move_off_the_site_ang": 0.01, "bader_charge_e": -0.56, "gap_on_a_mesh_that_misses_the_band_edges_eV": 1.2}}, {"height_ang": -2.92, "segregation_energy_eV": {"r2SCAN": 0.095, "HSE06": 0.102, "PBEsol": 0.088}, "r2SCAN": {"without_the_guest": {"stacking": "cubic", "neighbours_ang": "4 Ga at 1.948", "bader_charge_e": -1.66}, "neighbours_ang": "4 Ga at 2.328", "move_off_the_site_ang": 0.04, "bader_charge_e": -0.58, "gap_on_a_mesh_that_misses_the_band_edges_eV": 1.34}}, {"height_ang": 4.87, "segregation_energy_eV": {"r2SCAN": 0.167}, "r2SCAN": {"without_the_guest": {"stacking": "cubic", "neighbours_ang": "4 Ga at 1.948", "bader_charge_e": -1.66}, "neighbours_ang": "3 Ga at 2.326, 1 Ga at 2.336", "move_off_the_site_ang": 0.01, "bader_charge_e": -0.55, "gap_on_a_mesh_that_misses_the_band_edges_eV": 1.22}}, {"height_ang": -8.11, "segregation_energy_eV": {"r2SCAN": -0.001}, "r2SCAN": {"without_the_guest": {"stacking": "cubic", "neighbours_ang": "4 Ga at 1.948", "bader_charge_e": -1.66}, "neighbours_ang": "3 Ga at 2.325, 1 Ga at 2.332", "move_off_the_site_ang": 0.01, "bader_charge_e": -0.55, "gap_on_a_mesh_that_misses_the_band_edges_eV": 1.39}}, {"height_ang": 10.06, "role": "the reference", "stands_at_eV": 0.177, "r2SCAN": {"without_the_guest": {"stacking": "cubic", "neighbours_ang": "4 Ga at 1.948", "bader_charge_e": -1.66}, "neighbours_ang": "3 Ga at 2.325, 1 Ga at 2.332", "move_off_the_site_ang": 0.0, "bader_charge_e": -0.55, "gap_on_a_mesh_that_misses_the_band_edges_eV": 1.32}}], "clean_fault_r2SCAN": {"energy_mJ_per_m2": -52.3, "expansion_along_the_normal_ang": -0.007, "volume_for_each_site_ang3": 11.38}, "perfect_crystal_r2SCAN": {"space_group": "F-43m (216)", "unstrained_cell_to_which_the_indices_refer": {"a_ang": 4.499, "b_ang": 4.499, "c_ang": 4.499, "alpha": 90.0, "beta": 90.0, "gamma": 90.0}, "bulk_modulus_at_fixed_shape_and_sites_GPa": 196, "unstrained_gap_eV": 2.18}, "structures_r2SCAN": {"about": "The atoms are those nearest the guest, in Å from it, with z along the fault's normal.", "cell_ang": [[9.543, -5.51, 0.0], [0.0, 11.019, 0.0], [0.0, 0.0, 20.771]], "at_a_height_of_-0.32_ang": ["Sn 0.000 0.000 0.000", "Ga 0.000 0.000 -2.329", "Ga 1.887 1.090 0.823", "Ga -0.001 -2.180 0.823", "Ga -1.888 1.089 0.823", "Ga 0.000 0.000 3.201", "N -1.684 2.869 0.040", "N 1.683 2.870 0.040", "N 3.326 0.023 0.040", "N -1.644 -2.893 0.040", "N 1.643 -2.892 0.040", "N -3.327 0.023 0.040", "N 1.666 0.962 -2.726", "N 0.000 -1.924 -2.726", "N -1.667 0.962 -2.726", "N 1.671 0.965 2.765", "N 0.000 -1.930 2.765", "N -1.672 0.965 2.765"], "at_the_reference": ["Sn 0.000 0.000 0.000", "Ga -1.894 -1.094 0.788", "Ga 0.001 2.187 0.788", "Ga 1.895 -1.093 0.788", "Ga 0.000 0.000 -2.332", "N -1.675 -2.876 0.007", "N 1.675 -2.875 0.007", "N -3.328 -0.013 0.007", "N -1.652 2.889 0.007", "N 1.653 2.889 0.007", "N 3.329 -0.013 0.007", "N 1.667 0.962 -2.736", "N 0.000 -1.924 -2.736", "N -1.666 0.962 -2.736", "N -1.675 -0.967 2.746", "N 0.000 1.935 2.746", "N 1.676 -0.967 2.746"]}, "run_times": ["r²SCAN relaxation of the perfect crystal, in the DFT code (2 atoms): 8 s on 8 vCPUs (AMD EPYC).", "r²SCAN relaxation of a fault, with single points of it and of the perfect crystal, in the DFT code, 2 runs (16 to 34 atoms): 32 to 112 s each on 16 vCPUs (AMD EPYC).", "a search of a guest's sites and forms on the learned potential PET-MAD (192 atoms): 174 s on 16 vCPUs (Intel Xeon).", "r²SCAN runs of the wide cell without a guest, in the DFT code, 2 runs (192 atoms): 34 to 72 s each on 16 vCPUs (AMD EPYC, Intel Xeon).", "r²SCAN relaxation and single point of a guest at one site, in the DFT code, 6 runs (192 atoms): 223 to 360 s each on 16 vCPUs (AMD EPYC, Intel Xeon).", "HSE06 single points on r²SCAN's structures, in the DFT code (192 atoms): 68 s on one H100.", "PBEsol search for the perfect crystal's volume, in the DFT code (2 atoms): 4 s on 8 vCPUs (AMD EPYC).", "PBEsol single points on r²SCAN's structures, in the DFT code, 4 runs (192 atoms): 117 to 317 s each on 16 vCPUs (AMD EPYC, Intel Xeon)."]}